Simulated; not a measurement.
{"material": "P-4m2 InGaP₂(112) [zincblende (110)] on Fd-3m MgAl₂O₄(110)", "family": "junctions of semiconductors and insulators", "design": {"substrate": "MgAl2O4", "film": "InGaP2", "fit": 1}, "method": "One abrupt interface between two stoichiometric slabs in vacuum, at 0 K, with the film strained to the substrate. Indices are on the axes of each space group's standard setting. Each crystal was relaxed beforehand in r²SCAN+rVV10 in VASP. The learned potential PET-MAD ranked its faces and endings, and with D3 chose the arrangement, and but for magnetic metals and some other magnets set the film's thinning and inner displacements and each slab's far face, which DFT holds as they are. r²SCAN+rVV10 in our DFT code (PAW, 480 eV, dipole correction) relaxed up to 6 Å on each side of the interface, and the same atoms of each slab alone, for up to three pairs of endings. The values are those of the pair with the highest work of separation less the cost of its two cuts, which is the potential's less what the bare slabs gain in DFT. Band edges are those of the unstrained bulk crystals in HSE06, plus any spin–orbit shift from r²SCAN in VASP, lined up by the atoms' potentials in each slab's middle, and followed to the interface along any field there.", "check_against_measurements": {"summary": "The valence offsets were compared with published measurements on 103 pairs, whatever face was measured, and the conduction offsets on 40, many of them derived from measured gaps. They were 0.91 and 0.93 eV off (root mean square). Half of the valence offsets were within 0.38 eV, but 19 missed by over 1 eV, and the worst by 3.9 eV. Sorted afterwards, those with a face that is said to be made neutral by a partly filled plane, or with a warning of a field, did no better than predicting no change, and those with a gap of over 6 eV were about 1.2 eV off. The work and the dipole are unchecked. About a fifth of the library was added after this comparison: most of its magnets, ordered alloys and semimetals, every crystal of over 24 atoms, and those with Pr, Nd or a noble gas.", "properties": {"valence offset": {"bar": "missed, with a mean error in a change of 0.92 eV, against a bar of 0.35 and 1.76 for predicting no change", "least_change_taken_as_resolved": "0.95 eV"}, "conduction offset": {"bar": "missed, with a mean error in a change of 0.70 eV, against a bar of 0.35 and 1.42 for predicting no change", "least_change_taken_as_resolved": "0.95 eV"}}}, "known_limit": "Our DFT code often warns that a k-mesh, which is shifted off Γ, lacks the crystal's symmetry. For 107 bulk crystals with that warning, the HSE06 gaps were within 0.1 eV of VASP's. Its effect on the slabs is untested.", "warnings": ["InGaP₂ is a small ordered cell, which stands for a crystal whose mixed atoms are usually disordered. Its gap and band edges may differ from a random one's by a few tenths of an eV.", "Nothing tests how far the two crystals would react in time, or whether this interface could be grown. Other faces, endings or oxygen contents can give very different values."], "caution": "Some of these results are doubtful; see the notes after them.", "substrate": {"formula": "MgAl2O4", "space_group": "Fd-3m", "lattice_lengths_A": [8.062, 8.062, 8.062], "face": "(110)", "cells_in_the_ending": 1, "outer_planes_before_relaxing": "AlO, O at 0.3 Å, Mg₂Al₂O₄ at 1.6 Å, Al₂O₂ at 2.9 Å (the cut goes through a plane of Al₂O₂, and leaves it partly filled, with AlO)", "on_the_relaxed_bare_face": "each element's outermost atom lies at a depth of 0.0 Å for O, 0.3 Å for Al and 1.2 Å for Mg", "hse06_gap_eV": 7.27, "r2scan_rvv10_gap_without_spin_orbit_coupling_eV": 6.22, "spin_orbit_coupling_included": false, "bare_ionisation_energy_eV": 8.0, "bare_electron_affinity_eV": 0.73}, "film": {"formula": "InGaP2", "space_group": "P-4m2", "lattice_lengths_A": [3.985, 3.985, 5.709], "face": "(112)", "cells_in_the_ending": 1, "outer_planes_before_relaxing": "InGaP₂, InGaP₂ at 2.1 Å", "on_the_relaxed_bare_face": "each element's outermost atom lies at a depth of 0.0 Å for P, 0.6 Å for In and 0.7 Å for Ga", "note": "The lattice lengths are the unstrained crystal's, and the bare levels the strained film's.", "hse06_gap_eV": 1.78, "r2scan_rvv10_gap_without_spin_orbit_coupling_eV": 1.39, "spin_orbit_coupling_included": true, "bare_ionisation_energy_eV": 5.59, "bare_electron_affinity_eV": 3.81}, "fit": "1 cell of InGaP₂(112) on 1 of MgAl₂O₄(110), with [1-10] along [1-10], in 46.0 Å² and 142 atoms; the film is strained by +1.2% and +0.5% in the plane and −0.5% along its normal", "values": {"valence_offset_eV": 3.48, "conduction_offset_eV": -2.01, "work_of_separation_J_per_m2": 1.19, "shortest_distance_across_A": 1.93, "interface_dipole_eV": 1.07, "alignment": "straddling (type I), with the lower conduction edge in InGaP₂ and the higher valence edge in InGaP₂"}, "standard_errors": {}, "definitions": {"valence_offset_eV": "The film's valence edge less the substrate's.", "conduction_offset_eV": "The film's conduction edge less the substrate's.", "work_of_separation_J_per_m2": "The energy to part the interface into two relaxed slabs, with the film still strained.", "shortest_distance_across_A": "The shortest distance between an atom of the substrate and one of the film.", "interface_dipole_eV": "How far joining raises the film's levels against the substrate's, from where a common vacuum level puts them."}, "search": ["the learned potential PET-MAD, with D3's dispersion, relaxed 32 placings, and has a work of separation of 1.18 J/m² for this one", "MgAl₂O₄ ends, before relaxing and in one cell of its face, in AlO, O at 0.3 Å, Mg₂Al₂O₄ at 1.6 Å, Al₂O₂ at 2.9 Å (the cut goes through a plane of Al₂O₂, and leaves it partly filled, with AlO)", "InGaP₂ ends, before relaxing and in one cell of its face, in InGaP₂, InGaP₂ at 2.1 Å", "InGaP₂'s indices are on its ordered cell's axes, and its (112) is the (110) face of its parent zincblende"], "other_endings": [], "bonding": "shortest distance across 1.93 Å (Ga–O, the film's atom first); contacts within 1.17 times their covalent radii and 0.7 Å of both atoms' shortest: Ga–O 2.2 per nm² at 1.93 Å, In–O 2.2 per nm² at 2.28 Å", "structure": {"cell_A": [[5.7, 0.0, 0.0], [0.0, 8.062, 0.0], [0.0, 0.0, 56.0]], "symbols": "O Al O Mg Mg Al Al O O O O O O Al Al O O Mg Mg Al Al O O O O O O Al Al O O Mg Mg Al Al O O O O O O Al Al O O Mg Mg Al Al O O O O O O Al Al O O Mg Mg Al Al O O O O O O Al Al O O Mg Mg Al Al O O O O O O Al Al O O Mg Mg Al Al O O O O O Al O P In Ga P P In Ga P P In Ga P P In Ga P P In Ga P P In Ga P P In Ga P P In Ga P P In Ga P P In Ga P P In Ga P", "substrate_atoms": 98, "positions_from_the_learned_potential_A": [[3.7, 4.55, 7.18], [3.01, 3.0, 7.51], [2.93, 1.2, 7.38], [2.95, 5.98, 8.38], [5.48, 4.13, 8.43], [1.57, 0.89, 8.66], [4.17, 0.88, 8.8], [4.21, 2.74, 8.84], [4.38, 7.2, 8.69], [1.48, 2.97, 8.44], [1.4, 7.17, 8.59], [2.78, 1.15, 10.0], [0.07, 0.91, 9.72], [0.06, 6.99, 9.87], [2.87, 3.04, 10.14], [2.86, 4.9, 10.12], [0.0, 5.12, 10.1], [0.01, 1.99, 11.38], [2.85, 7.97, 11.48], [4.29, 5.06, 11.42], [1.42, 5.05, 11.41], [1.26, 6.92, 11.41], [1.56, 3.14, 11.44], [4.46, 6.94, 11.43], [4.14, 3.13, 11.49], [5.7, 5.15, 12.69], [2.85, 4.93, 12.69], [2.85, 3.02, 12.85], [5.7, 7.05, 12.85], [0.0, 0.9, 13.0], [2.85, 1.12, 13.0], [2.85, 6.05, 14.27], [5.7, 4.03, 14.27], [1.43, 1.01, 14.27], [4.28, 1.01, 14.27], [4.12, 2.91, 14.27], [4.43, 7.16, 14.27], [1.58, 2.91, 14.27], [1.27, 7.16, 14.27], [2.85, 1.12, 15.54], [5.7, 0.9, 15.54], [0.0, 7.05, 15.7], [2.85, 3.02, 15.7], [2.85, 4.93, 15.85], [5.7, 5.15, 15.85], [5.7, 2.02, 17.12], [2.85, 0.0, 17.12], [4.28, 5.04, 17.12], [1.43, 5.04, 17.12], [1.27, 6.95, 17.12], [1.58, 3.13, 17.12], [4.43, 6.95, 17.12], [4.12, 3.13, 17.12], [0.0, 5.15, 18.39], [2.85, 4.93, 18.39], [2.85, 3.02, 18.55], [0.0, 7.05, 18.55], [5.7, 0.9, 18.7], [2.85, 1.12, 18.7], [2.85, 6.05, 19.97], [0.0, 4.03, 19.97], [1.43, 1.01, 19.97], [4.28, 1.01, 19.97], [4.12, 2.91, 19.97], [4.43, 7.16, 19.97], [1.58, 2.91, 19.97], [1.27, 7.16, 19.97], [2.85, 1.12, 21.24], [0.0, 0.9, 21.24], [0.0, 7.05, 21.4], [2.85, 3.02, 21.4], [2.85, 4.93, 21.55], [0.0, 5.15, 21.55], [5.7, 2.03, 22.81], [2.85, 7.97, 22.75], [4.28, 5.05, 22.83], [1.42, 5.05, 22.83], [1.24, 6.93, 22.82], [1.57, 3.15, 22.78], [4.45, 6.93, 22.82], [4.13, 3.15, 22.8], [5.69, 5.1, 24.18], [2.85, 4.93, 24.11], [2.85, 3.07, 24.14], [5.69, 6.99, 24.35], [5.67, 0.97, 24.47], [2.86, 1.17, 24.22], [2.86, 6.06, 25.77], [5.66, 4.0, 25.84], [1.52, 0.93, 25.42], [4.15, 0.93, 25.49], [4.11, 2.83, 25.65], [4.34, 7.24, 25.57], [1.52, 2.86, 25.51], [1.37, 7.24, 25.52], [2.79, 1.13, 26.86], [2.72, 3.0, 26.86], [2.89, 4.71, 27.22], [0.6, 2.46, 48.82], [1.68, 4.63, 48.17], [1.66, 0.52, 48.1], [0.38, 6.72, 48.68], [3.49, 0.47, 46.64], [4.9, 2.58, 46.67], [4.91, 6.61, 46.6], [3.5, 4.69, 46.46], [0.63, 6.55, 44.66], [2.04, 0.6, 44.54], [2.05, 4.61, 44.54], [0.6, 2.69, 44.52], [3.49, 4.55, 42.65], [4.9, 6.66, 42.58], [4.92, 2.62, 42.57], [3.49, 0.7, 42.5], [0.64, 2.56, 40.66], [2.05, 4.67, 40.58], [2.07, 0.63, 40.58], [0.64, 6.77, 40.5], [3.49, 0.57, 38.66], [4.9, 2.68, 38.59], [4.92, 6.71, 38.58], [3.49, 4.79, 38.51], [0.64, 6.64, 36.67], [2.05, 0.69, 36.59], [2.07, 4.72, 36.59], [0.64, 2.8, 36.51], [3.49, 4.65, 34.67], [4.9, 6.76, 34.6], [4.92, 2.73, 34.59], [3.49, 0.81, 34.51], [0.62, 2.65, 32.67], [2.03, 4.76, 32.63], [2.07, 0.74, 32.6], [0.64, 6.89, 32.53], [3.49, 0.65, 30.67], [4.89, 2.77, 30.57], [4.94, 6.79, 30.59], [3.51, 4.89, 30.6], [0.34, 6.64, 28.51], [1.77, 0.6, 28.82], [1.92, 4.97, 28.87], [0.64, 2.93, 28.48]], "relaxed_positions_A": [[3.7, 4.55, 7.18], [3.01, 3.0, 7.51], [2.93, 1.2, 7.38], [2.95, 5.98, 8.38], [5.48, 4.13, 8.43], [1.57, 0.89, 8.66], [4.17, 0.88, 8.8], [4.21, 2.74, 8.84], [4.38, 7.2, 8.69], [1.48, 2.97, 8.44], [1.4, 7.17, 8.59], [2.78, 1.15, 10.0], [0.07, 0.91, 9.72], [0.06, 6.99, 9.87], [2.87, 3.04, 10.14], [2.86, 4.9, 10.12], [0.0, 5.12, 10.1], [0.01, 1.99, 11.38], [2.85, 7.97, 11.48], [4.29, 5.06, 11.42], [1.42, 5.05, 11.41], [1.26, 6.92, 11.41], [1.56, 3.14, 11.44], [4.46, 6.94, 11.43], [4.14, 3.13, 11.49], [5.7, 5.15, 12.69], [2.85, 4.93, 12.69], [2.85, 3.02, 12.85], [5.7, 7.05, 12.85], [0.0, 0.9, 13.0], [2.85, 1.12, 13.0], [2.85, 6.05, 14.27], [5.7, 4.03, 14.27], [1.43, 1.01, 14.27], [4.28, 1.01, 14.27], [4.12, 2.91, 14.27], [4.43, 7.16, 14.27], [1.58, 2.91, 14.27], [1.27, 7.16, 14.27], [2.85, 1.12, 15.54], [5.7, 0.9, 15.54], [0.0, 7.05, 15.7], [2.85, 3.02, 15.7], [2.85, 4.93, 15.85], [5.7, 5.15, 15.85], [5.7, 2.02, 17.12], [2.85, 0.0, 17.12], [4.28, 5.04, 17.12], [1.43, 5.04, 17.12], [1.27, 6.95, 17.12], [1.58, 3.13, 17.12], [4.43, 6.95, 17.12], [4.12, 3.13, 17.12], [0.0, 5.15, 18.39], [2.85, 4.93, 18.39], [2.85, 3.02, 18.55], [0.0, 7.05, 18.55], [5.7, 0.9, 18.7], [2.85, 1.12, 18.7], [2.85, 6.05, 19.97], [0.0, 4.03, 19.97], [1.43, 1.01, 19.97], [4.28, 1.01, 19.97], [4.12, 2.91, 19.97], [4.43, 7.16, 19.97], [1.58, 2.91, 19.97], [1.27, 7.16, 19.97], [2.85, 1.12, 21.24], [0.0, 0.9, 21.24], [0.0, 7.05, 21.4], [2.85, 3.02, 21.4], [2.85, 4.93, 21.55], [0.0, 5.15, 21.55], [5.7, 2.02, 22.82], [2.85, 7.97, 22.76], [4.28, 5.05, 22.83], [1.42, 5.05, 22.84], [1.25, 6.93, 22.82], [1.57, 3.15, 22.78], [4.45, 6.93, 22.82], [4.13, 3.15, 22.8], [5.69, 5.1, 24.18], [2.85, 4.93, 24.12], [2.85, 3.06, 24.15], [5.69, 6.99, 24.36], [5.68, 0.96, 24.48], [2.86, 1.16, 24.23], [2.86, 6.05, 25.8], [5.66, 3.99, 25.84], [1.52, 0.93, 25.44], [4.15, 0.92, 25.51], [4.11, 2.84, 25.64], [4.34, 7.23, 25.57], [1.53, 2.86, 25.52], [1.37, 7.23, 25.53], [2.81, 1.13, 26.88], [2.73, 2.99, 26.86], [2.88, 4.7, 27.24], [0.59, 2.45, 48.86], [1.67, 4.62, 48.21], [1.65, 0.51, 48.14], [0.37, 6.71, 48.71], [3.47, 0.46, 46.67], [4.89, 2.57, 46.71], [4.89, 6.6, 46.64], [3.49, 4.68, 46.5], [0.62, 6.54, 44.7], [2.02, 0.59, 44.58], [2.03, 4.6, 44.58], [0.59, 2.68, 44.55], [3.48, 4.54, 42.69], [4.89, 6.65, 42.61], [4.9, 2.61, 42.61], [3.48, 0.69, 42.53], [0.63, 2.55, 40.7], [2.04, 4.66, 40.62], [2.05, 0.62, 40.62], [0.63, 6.77, 40.54], [3.48, 0.56, 38.7], [4.89, 2.67, 38.62], [4.9, 6.7, 38.62], [3.48, 4.78, 38.54], [0.63, 6.63, 36.71], [2.04, 0.68, 36.63], [2.05, 4.71, 36.63], [0.63, 2.79, 36.55], [3.48, 4.64, 34.71], [4.89, 6.75, 34.63], [4.9, 2.72, 34.63], [3.48, 0.8, 34.55], [0.61, 2.64, 32.7], [2.02, 4.75, 32.66], [2.06, 0.73, 32.64], [0.63, 6.87, 32.56], [3.47, 0.64, 30.7], [4.87, 2.76, 30.6], [4.93, 6.78, 30.61], [3.49, 4.88, 30.62], [0.33, 6.64, 28.53], [1.76, 0.6, 28.84], [1.9, 4.95, 28.89], [0.61, 2.92, 28.48]], "largest_force_eV_per_A": 0.045}, "notes_on_the_results": {"warnings": ["MgAl₂O₄'s bare levels, and so the dipole, are those of its partly filled plane, and may be far from a real surface's. So may the line-up, where the crystals hardly bond."]}, "run_times": ["structure search with the learned potential PET-MAD and D3 (142 atoms): 360 s on 16 vCPUs (Intel Xeon).", "r²SCAN+rVV10 potentials and edges of a bulk crystal in our DFT code, 2 runs (4 to 14 atoms): 4 to 5 s each on 16 vCPUs (AMD EPYC).", "HSE06 band edges of a bulk crystal in our DFT code, 2 runs (4 to 14 atoms): 8 to 11 s each on 16 vCPUs (AMD EPYC, Intel Xeon).", "r²SCAN+rVV10 relaxation of a slab in our DFT code, 3 runs (44 to 142 atoms): 52 to 294 s each on 16 vCPUs (AMD EPYC, Intel Xeon).", "r²SCAN+rVV10 single point of a slab in our DFT code, 3 runs (44 to 142 atoms): 34 to 214 s each on 16 vCPUs (Intel Xeon)."]}